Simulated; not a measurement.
{"series": "The size of P on a site of Ga in crystals with a gap, at the charge +1", "what_changes": "the host", "about": "These values are gathered from the members' own records, and the series may have further members that aren't given here. A pair of members is compared in the methods that have both. The methods disagree on it if two put it in opposite orders, each by more than any stated margin, and it's otherwise too close to tell if one is within that margin. Signs are counted likewise. A percentage is null where the mean size is within the margin. Agreement between methods doesn't show that they're right.", "quantities": [{"quantity": "the relaxation volume with the Fermi level tied to the conduction band's edge, in Å³", "methods_and_checks": ["Plane-wave PAW DFT, from supercells' stresses, with each method on its own lattice. Against measurements, and as a share of their mean size, HSE06 missed the volumes of 12 dopants in Si, Ge, GaAs and diamond by 20% on average, the pressure shifts of 16 levels in Si, Ge, GaAs and InP by 19%, and the traceless dipoles of 6 defects in Si and diamond by 26%, with every clear sign right. Most of those levels' shifts are largely the band's own. No other host was checked, and so no oxide or nitride."], "members": [{"member": "zinc-blende GaAs", "HSE06": 21.4, "DD-r²SCAN": 21.5, "r²SCAN": 21.4}, {"member": "zinc-blende GaP", "HSE06": -3.1, "DD-r²SCAN": -2.3, "r²SCAN": -2.2}], "agreement": {"margin": 0.7, "all methods": {"on_each_member's_sign": {"agree": 2, "disagree": 0}, "on_each_pair's_order": {"agree": 1, "disagree": 0}}, "DD-r²SCAN against HSE06": {"on_each_member's_sign": {"agree": 2, "disagree": 0}, "on_each_pair's_order": {"agree": 1, "disagree": 0}, "mean_difference": 0.45, "mean_absolute_difference_as_percent_of_the_mean_size": 3.7, "mean_absolute_difference_in_changes_between_members_as_percent_of_their_mean_size": 2.9}, "r²SCAN against HSE06": {"on_each_member's_sign": {"agree": 2, "disagree": 0}, "on_each_pair's_order": {"agree": 1, "disagree": 0}, "mean_difference": 0.45, "mean_absolute_difference_as_percent_of_the_mean_size": 3.7, "mean_absolute_difference_in_changes_between_members_as_percent_of_their_mean_size": 3.7}}}]}